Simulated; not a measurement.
{"film": "amorphous In–Ga–Zn oxide (In:Ga:Zn = 10:1:1)", "defect": "an oxygen vacancy", "series": "Oxygen vacancies in amorphous In–Ga–Zn oxide (In:Ga:Zn = 10:1:1), from site to site", "method": "Plane-wave PAW DFT in our DFT code, at the one k-point (¼, ¼, ¼) and at the film's own fixed lattice. r²SCAN found the structures, with the middle of a smooth cutoff at 330 eV in the searches and then at 540 eV. HSE06, DD-PBE0 and HISS are single points at those structures, at 510 eV. DD-PBE0 has 1/ε∞ = 0.25 of exact exchange, by the film's calculated ε∞, and HISS is a double range-separated hybrid. An even number of electrons was relaxed without spin, and then tested for a lower magnetic state in r²SCAN, but in the hybrids only at saddles with a narrow gap. \"HSE06, relaxed\" is no single point, but has each structure converged again in HSE06. At each charge DFT relaxed starting structures about the site, and for a full shell that stayed there a learned potential proposed more. The lowest form at the site was taken, which needn't be the lowest in the cell. Where hops were searched, it then settled, step by step, into any lower minimum that it reaches with its electrons kept, either over less than 0.2 eV or, if that minimum is no hop away, by a way no higher than its lowest hop. Values are for the settled form unless they say otherwise. A vacancy lies at that O site of the perfect film which is left over when all O are matched to those by the least movement, so it can move while trapped electrons stay on some of the same metals. An ionised one often settles at another site, and its main level then includes that move. Annealing, which wasn't done, would let an ionised one find lower sites and the glass close up further about it, and so raise its levels. A hop moves an O or H by over 1.5 Å to another site, or changes what an H is bonded to. It keeps any trapped electrons at every minimum and saddle on its way, and in r²SCAN has a barrier back of at least 0.15 eV. Its barrier is r²SCAN's highest saddle over the start, with no zero-point energy or correction for images. Where it has several, those within 0.1 eV of that one were tested too, and some lower ones, as where its prefactor is large. Its rate adds the waiting time over any of them that lengthens the wait by a quarter or more in some method. An untested one may still be the slowest. A rate is along that one way, and counts no time in any minimum but the start. A hop's end may fall further. A single hop may be undone, so these aren't the activation energies of diffusion. Climbing-image nudged elastic bands (NEBs) ran towards the likeliest neighbouring minima. A saddle was sought at each hump, and any that converged was relaxed down both sides, until saddles, or NEBs with no hump, joined the two ends, or a few rounds had run. The lowest hops found are given, with each sort of end in turn. Rates are from harmonic transition-state theory with quantum modes and no thermal expansion, times Skodje and Truhlar's tunnelling factor for a parabolic barrier. A prefactor is one saddle's rate divided by exp(−barrier/kT), so it includes the zero-point energy, which the barrier leaves out. Every method's rate has r²SCAN's prefactor, in which any other mode within 15 cm⁻¹ of zero counts as 15. The modes are the whole cell's, at the lower cutoff. Structures and charges are r²SCAN's. In, Ga and Zn count as bonded to O within 2.65, 2.35 and 2.5 Å, and to H within 2.45, 2.2 and 2.25. A bond to O is broken or made if it passes that by 0.15 Å on both sides. Coordinates are in Å from the O, the vacant site, the H or the middle of two H.", "film's_making": "The film is modelled by 7 cubic, periodic and stoichiometric cells of 177 atoms, with no surface and no hydrogen of their own. A learned potential cooled each from a melt, at 30 K/ps from 1,900 to 700 K, at no pressure. Most compositions were cooled more slowly, but those like this one then tend to crystallise. 1 more of this film's cells was dropped for beginning to crystallise. r²SCAN relaxed the cells to zero pressure, though a cube keeps a shear stress of about 1 GPa, and aged them: it put a vacancy (neutral, and +2) or a proton at each O, or a hydride beside each metal atom, relaxed, undid that and relaxed again, and kept any form that was over 0.04 eV lower with no O–O or metal–metal bond. A wider search can still find lower ones. A sputtered or ALD film isn't made so, and its structure may differ.", "known_errors": "At 34 sites r²SCAN's search was repeated with twice the effort and another seed. Of their 50 lowest barriers, 37 stayed within 0.05 eV. The rest moved by a median of 24%, and three several-fold, mostly as the defect began in another form. At the full cutoff and with opposite finite differences, 12 hops' r²SCAN prefactors moved by 0.08 of a decade (root mean square; 20%), but the harmonic approximation itself wasn't tested. Converged again in cells eight times as large, in r²SCAN at the lower cutoff, 61 barriers moved by 0.10 eV (root mean square; 12% of their mean), and most where the defect rearranges the film widely. Nine more had saddles whose filled level lay over r²SCAN's conduction edge or within 0.3 eV of it, and at least four of those ionised. Even with their electrons kept at the defect, the nine fell by 25% on average (17% in HSE06 at those structures), and two by over 75%. At the same structures, 31 r²SCAN barriers differed in VASP by 0.05 eV (root mean square; 6%). Against the RPA at the same structures, 36 barriers of defects with H were on average 12% lower in r²SCAN, and 7 to 8% in HSE06 and DD-PBE0, while HISS's scattered by 12%. For 24 of bare vacancies, the root mean square difference was 5% in HSE06 and DD-PBE0, 10% in r²SCAN and 14% in HISS. ", "lab_check": "We found no measured barrier or rate that is known to be this defect's, so these values are unchecked. Models of films' anneals and transistors' drift that were built on like calculations have missed their tests against measurements.", "cell": {"atoms": "In60 Ga6 Zn6 O105", "side_Å": 13.31, "film's_density_g/cm³": 6.57}, "site": "cell 6, site 133 (In4), an O that was chosen at random, apart from its cell's others", "charges": [{"charge": "+2", "start": {"vacant_O_site_in_the_perfect_film,_which_isn't_the_chosen_one": {"its_metals_(and_how_many_O_each_has)": "In at 2.13 Å (5 O), In at 2.13 Å (5 O), In at 2.24 Å (6 O), In at 2.28 Å (6 O)", "Bader_charge_e": -1.29, "electron's_potential_energy_over_the_mean_at_O_eV": -0.12}}, "search": "18 relaxations at neighbouring places, 26 NEBs and 32 saddles", "hops": [{"hop": "the vacancy moves", "saddles_on_the_way": 1, "film's_change": {"furthest_move": "O by 1.54 Å", "move_over_0.5_Å": "3 O and 2 In", "bonds_broken": "3 In–O and 1 Zn–O", "bonds_made": "4 In–O and 1 Ga–O"}, "saddle": {"its_unstable_mode_moves_most": "O", "moving_O's_metals": "In at 2.02 Å (5 O), In at 2.03 Å (6 O)", "atoms_within_3.5_Å_of_the_moving_O_xyz": "O 0.00 0.00 0.00; In 1.75 0.03 1.00; In -1.59 -1.26 0.02; O -2.68 0.71 -0.75; In 0.30 -0.29 -2.89; O -1.25 -1.54 -2.21; O 2.44 1.82 0.16; O -2.52 -0.12 1.74; O -0.26 1.72 -2.64; O 2.92 -1.24 -0.36; O 0.77 0.49 3.11; In -1.23 1.14 2.81; In -1.70 2.42 -1.42; O 2.03 -1.77 2.14", "imaginary_wavenumber_cm⁻¹": 110}, "end": {"metals_about_the_emptied_site": "In3"}, "end_over_the_start_eV": {"r²SCAN": -0.35, "HSE06": -0.3, "DD-PBE0": -0.3, "HISS": -0.2, "HSE06, relaxed": -0.3}, "barrier_eV": {"r²SCAN": 0.22, "HSE06": 0.27, "DD-PBE0": 0.27, "HISS": 0.37, "HSE06, relaxed": 0.24}, "barrier's_range_across_methods": {"eV": 0.15, "percent_of_their_mean": 53}, "zero-point_change_eV": -0.03, "rates": {"100 °C": {"prefactor_THz": 15.0, "log10_of_the_rate_per_second": {"r²SCAN": 10.1, "HSE06": 9.6, "DD-PBE0": 9.6, "HISS": 8.2, "HSE06, relaxed": 9.9}, "range_in_decades": 2.0}, "250 °C": {"prefactor_THz": 13.0, "log10_of_the_rate_per_second": {"r²SCAN": 11.0, "HSE06": 10.6, "DD-PBE0": 10.5, "HISS": 9.5, "HSE06, relaxed": 10.8}, "range_in_decades": 1.4}, "400 °C": {"prefactor_THz": 12.0, "log10_of_the_rate_per_second": {"r²SCAN": 11.4, "HSE06": 11.1, "DD-PBE0": 11.1, "HISS": 10.3, "HSE06, relaxed": 11.3}, "range_in_decades": 1.1}}}, {"hop": "the vacancy moves", "saddles_on_the_way": 1, "film's_change": {"furthest_move": "O by 1.90 Å", "move_over_0.5_Å": "2 O", "bonds_broken": "3 In–O", "bonds_made": "1 In–O and 1 Ga–O"}, "saddle": {"its_unstable_mode_moves_most": "O", "moving_O's_metals": "In at 2.08 Å (4 O), In at 2.14 Å (5 O), In at 2.48 Å (6 O), In at 2.58 Å (6 O)", "atoms_within_3.5_Å_of_the_moving_O_xyz": "O 0.00 0.00 0.00; In -2.02 0.02 0.50; In 0.90 -1.15 -1.57; In 0.57 1.12 2.14; In 0.73 2.14 -1.24; O -1.48 1.85 1.42; O 1.50 2.25 0.70; O 1.66 0.63 -2.40; O 0.95 -2.92 -0.35; O -2.89 -1.56 -0.51; O -0.52 -1.81 -2.89", "imaginary_wavenumber_cm⁻¹": 80}, "end": {"metals_about_the_emptied_site": "In4"}, "end_over_the_start_eV": {"r²SCAN": 0.44, "HSE06": 0.5, "DD-PBE0": 0.5, "HISS": 0.59, "HSE06, relaxed": 0.52}, "barrier_eV": {"r²SCAN": 0.6, "HSE06": 0.59, "DD-PBE0": 0.59, "HISS": 0.6, "HSE06, relaxed": 0.59}, "barrier's_range_across_methods": {"eV": 0.01, "percent_of_their_mean": 2}, "zero-point_change_eV": 0.01, "rates": {"100 °C": {"prefactor_THz": 1.7, "log10_of_the_rate_per_second": {"r²SCAN": 4.1, "HSE06": 4.2, "DD-PBE0": 4.2, "HISS": 4.2, "HSE06, relaxed": 4.3}, "range_in_decades": 0.2}, "250 °C": {"prefactor_THz": 1.8, "log10_of_the_rate_per_second": {"r²SCAN": 6.5, "HSE06": 6.5, "DD-PBE0": 6.5, "HISS": 6.5, "HSE06, relaxed": 6.6}, "range_in_decades": 0.1}, "400 °C": {"prefactor_THz": 1.9, "log10_of_the_rate_per_second": {"r²SCAN": 7.8, "HSE06": 7.8, "DD-PBE0": 7.8, "HISS": 7.8, "HSE06, relaxed": 7.9}, "range_in_decades": 0.1}}, "notes": ["In HISS there is little or no barrier back, so the end wouldn't last."]}, {"hop": "the vacancy moves", "saddles_on_the_way": 1, "film's_change": {"furthest_move": "O by 2.69 Å", "move_over_0.5_Å": "5 O and 1 In", "bonds_broken": "6 In–O", "bonds_made": "2 In–O"}, "saddle": {"its_unstable_mode_moves_most": "O", "moving_O's_metals": "In at 2.09 Å (5 O), In at 2.15 Å (6 O), In at 2.32 Å (6 O)", "atoms_within_3.5_Å_of_the_moving_O_xyz": "O 0.00 0.00 0.00; In 1.90 0.56 0.67; In -1.18 -0.54 -1.71; In -0.47 2.19 -0.62; O 0.78 2.35 1.08; O -2.30 1.09 -1.00; In -0.76 -1.67 2.35; O 2.77 -1.01 -0.48; O 0.41 -1.23 -2.90; O -0.45 1.66 -2.75; O -0.19 0.12 3.28; O -2.19 -2.25 -1.04", "imaginary_wavenumber_cm⁻¹": 61}, "end": {"metals_about_the_emptied_site": "In4"}, "end_over_the_start_eV": {"r²SCAN": 0.0, "HSE06": -0.15, "DD-PBE0": -0.15, "HISS": -0.32, "HSE06, relaxed": -0.15}, "barrier_eV": {"r²SCAN": 0.67, "HSE06": 0.67, "DD-PBE0": 0.68, "HISS": 0.7, "HSE06, relaxed": 0.68}, "barrier's_range_across_methods": {"eV": 0.03, "percent_of_their_mean": 4}, "zero-point_change_eV": 0.0, "rates": {"100 °C": {"prefactor_THz": 1.3, "log10_of_the_rate_per_second": {"r²SCAN": 3.0, "HSE06": 3.0, "DD-PBE0": 3.0, "HISS": 2.6, "HSE06, relaxed": 3.0}, "range_in_decades": 0.4}, "250 °C": {"prefactor_THz": 1.3, "log10_of_the_rate_per_second": {"r²SCAN": 5.6, "HSE06": 5.6, "DD-PBE0": 5.6, "HISS": 5.4, "HSE06, relaxed": 5.6}, "range_in_decades": 0.3}, "400 °C": {"prefactor_THz": 1.4, "log10_of_the_rate_per_second": {"r²SCAN": 7.1, "HSE06": 7.1, "DD-PBE0": 7.1, "HISS": 6.9, "HSE06, relaxed": 7.1}, "range_in_decades": 0.2}}}]}, {"charge": "0", "start": {"vacant_O_site_in_the_perfect_film": {"its_metals_(and_how_many_O_each_has)": "In at 2.09 Å (5 O), In at 2.13 Å (5 O), In at 2.22 Å (6 O), In at 2.60 Å (6 O)", "Bader_charge_e": -1.29, "electron's_potential_energy_over_the_mean_at_O_eV": 0.02}, "trapped_electrons": {"of_the_highest_filled_level": "In with 4 O has 19% (and gains 0.61 e), In with 4 O has 15% (and gains 0.47 e)", "closest_of_those_metals": "In–In at 3.00 Å, against 3.65 in the perfect film"}}, "search": "11 relaxations at neighbouring places, 10 NEBs and 10 saddles", "ionising": "It can give electrons to the conduction band. In r²SCAN the lowest such way found has its top 0.28 eV over the start. That is only an upper bound, and has no rate, since the band lies well over its true edge at this k-point.", "hops": "None with a converged saddle and its electrons trapped all the way was found within about 3.5 eV, which doesn't show that there is none."}], "note_on_the_runs": "A run of rough relaxations has up to four, with the time of all and the steps of the longest.", "run_times": ["rough r²SCAN relaxations of a search, in our DFT code, 9 runs (176 atoms): 153 to 452 s each on 8 vCPUs (AMD EPYC, Intel Xeon).", "rough r²SCAN bands, with their saddles and descents, in our DFT code, 36 runs (176 atoms): 142 to 1,996 s each on 8 vCPUs (AMD EPYC, Intel Xeon).", "r²SCAN saddle search and single point, in our DFT code, 3 runs (176 atoms): 261 to 641 s each on 8 vCPUs (AMD EPYC, Intel Xeon).", "single points in HSE06, DD-PBE0, HISS, with the search for lower states, in our DFT code, 4 runs (176 atoms): 722 to 982 s each on 16 vCPUs (AMD EPYC).", "HSE06 saddle search and single point, in our DFT code, 2 runs (176 atoms): 32 to 48 s each on one H100.", "r²SCAN relaxation and single point, in our DFT code, 4 runs (176 atoms): 200 to 488 s each on 8 vCPUs (AMD EPYC, Intel Xeon).", "single points in HSE06, DD-PBE0, HISS, with the search for lower states, in our DFT code, 2 runs (176 atoms): 43 to 47 s each on one H100.", "HSE06 relaxation and single point, in our DFT code, 2 runs (176 atoms): 23 to 28 s each on one H100.", "the whole cell's rough r²SCAN force constants, by finite differences, in our DFT code, 3 runs (176 atoms): 13,726 to 23,944 s each on 4 vCPUs (AMD EPYC, Intel Xeon).", "the whole cell's rough r²SCAN force constants, by finite differences, in our DFT code (176 atoms): 3,597 s on 16 vCPUs (AMD EPYC 9R45).", "HSE06 saddle search and single point, in our DFT code (176 atoms): 2,423 s on 16 vCPUs (Intel Xeon).", "HSE06 relaxation and single point, in our DFT code (176 atoms): 480 s on 16 vCPUs (AMD EPYC)."]}